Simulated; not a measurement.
{"formula": "BaCaZnSb2", "space_group": "Cmc2_1", "property": "lattice thermal conductivity", "of": {"temperature_K": 600}, "method": {"name": "the phonons' Boltzmann equation with three-phonon, four-phonon and isotope scattering, and wave-like tunnelling between branches, on forces from r²SCAN+rVV10", "program": "The DFT code, phono3py 4.13 and FourPhonon 1.3, with our own scripts for the force constants", "known_error": "In our test of r²SCAN near 300 K on 44 crystals that are bonded in three dimensions, it lay typically 13% above single crystals' measured values and 50% above polycrystals', and one in ten was off by a factor of 2."}, "notes": ["The crystal is taken as perfectly ordered, and any mixing of its elements on one kind of site, as in a solid solution, would usually lower the conductivity, and greatly if their masses differ widely.", "The conductivity is a mean over directions, for the perfect lattice as it is at 0 K, whether or not that survives to this temperature.", "The force constants were fitted to the forces in 142 randomly displaced supercells, with Born charges found by perturbation theory with r²SCAN.", "The strongest bonds set the cubic forces' share, which says little of a loosely held atom.", "The carriers' medians are weighted by the heat that each mode carries, and that of the free path needn't be the product of the other two. These medians follow whichever modes still carry the heat, so more scattering can raise them.", "Branches are counted from the lowest at each wavevector.", "The phonons' mesh has 810 wavevectors, and a listed mode's share of the heat is that of all its equivalent wavevectors together. The modes nearest Γ also stand for the longer waves that the mesh misses, so their shares, and those of the lowest frequencies, depend on the mesh. The four-phonon rates are sampled at random, so the lifetime and share of a mode that is scattered mostly that way can be far off.", "Tunnelling between branches is in the conductivity, and is left out of the shares of the heat and of the medians.", "An element's sites are numbered in the order in which the structure lists them.", "Wavevectors q are in the reciprocal axes of the conventional cell. After ≡ comes the shortest equivalent one.", "The values leave out spin–orbit coupling.", "The remaining notes are on the crystal's structure and ground state.", "With spin–orbit coupling a gap in r²SCAN+rVV10 is usually too narrow, so it needn't be nearer the real one than the gap without."], "caution": "The crystal's structure or ground state is in some doubt; see the notes after the results.", "structure": {"cell": {"a": 4.639, "b": 18.239, "c": 7.35}, "sites": [["Ba", "4a", 0, 0.2018, 0], ["Ca", "4a", 0, 0.0165, 0.2797], ["Zn", "4a", 0, 0.4121, 0.1242], ["Sb", "4a", 0, 0.1572, 0.5261], ["Sb", "4a", 0, 0.4409, 0.5009]], "relaxed_in": "r²SCAN+rVV10", "starting_structure": "a guess, made by putting other elements into another crystal's structure, and relaxing or resizing it with learned potentials"}, "values": {"conductivity_W_per_m_K": 0.99, "conductivity_by_axis_W_per_m_K": {"a": 1.3, "b": 0.92, "c": 0.77}, "isotopically_pure_conductivity_W_per_m_K": 0.99, "conductivity_in_100_nm_grains_W_per_m_K": 0.84, "conductivity_by_axis_within_one_100_nm_grain_W_per_m_K": {"a": 1.1, "b": 0.81, "c": 0.65}, "frequency_below_which_heat_is_carried_in_100_nm_grains_cm-1": {"50%": 51, "90%": 119}, "percent_of_heat_by_the_lowest_three_branches_in_100_nm_grains": 54, "lattice_thermal_diffusivity_mm2_per_s": 0.75, "isochoric_heat_capacity_MJ_per_m3_K": 1.32, "heat_carriers": {"median_free_path_nm": 8.8, "median_speed_km_per_s": 1.8, "median_lifetime_ps": 4.4, "percent_of_heat_capacity_that_carries_half_the_heat": 1.5}, "frequency_below_which_heat_is_carried_cm-1": {"50%": 41, "90%": 110}, "percent_of_heat_by_frequency_cm-1": {"0 to 20": 20, "20 to 40": 29, "40 to 60": 17, "60 to 80": 15, "80 to 100": 7, "100 to 120": 4, "120 to 140": 2, "140 to 160": 1, "160 to 180": 1, "over 180": 4}, "percent_of_heat_by_branch": {"1": 17, "2": 19, "3": 25, "4": 7, "5": 3, "6": 4, "7 to 30": 25}, "modes_that_carry_the_most_heat": [{"branch": 3, "at": "q = (1/15, 0, 0)", "equivalent_wavevectors": 2, "frequency_cm-1": 20, "speed_km_per_s": 4.0, "lifetime_ps": 41, "percent_of_heat": 4.2}, {"branch": 3, "at": "q = (1/15, 1/3, 1/9)", "equivalent_wavevectors": 8, "frequency_cm-1": 36, "speed_km_per_s": 3.9, "lifetime_ps": 6.4, "percent_of_heat": 2.2}, {"branch": 3, "at": "q = (1/15, 0, 1/9)", "equivalent_wavevectors": 4, "frequency_cm-1": 26, "speed_km_per_s": 3.6, "lifetime_ps": 13, "percent_of_heat": 2.0}, {"branch": 3, "at": "q = (0, 1/3, 1/9)", "equivalent_wavevectors": 4, "frequency_cm-1": 27, "speed_km_per_s": 3.3, "lifetime_ps": 13, "percent_of_heat": 1.9}, {"branch": 3, "at": "q = (0, 0, 1/9)", "equivalent_wavevectors": 2, "frequency_cm-1": 18, "speed_km_per_s": 3.3, "lifetime_ps": 25, "percent_of_heat": 1.9}, {"branch": 2, "at": "q = (0, 0, 1/9)", "equivalent_wavevectors": 2, "frequency_cm-1": 12, "speed_km_per_s": 2.3, "lifetime_ps": 48, "percent_of_heat": 1.7}, {"branch": 1, "at": "q = (1/15, 0, 0)", "equivalent_wavevectors": 2, "frequency_cm-1": 11, "speed_km_per_s": 2.2, "lifetime_ps": 53, "percent_of_heat": 1.7}, {"branch": 3, "at": "q = (0, 1/3, 0)", "equivalent_wavevectors": 2, "frequency_cm-1": 23, "speed_km_per_s": 3.7, "lifetime_ps": 14, "percent_of_heat": 1.7}], "heat_capacity_weighted_anharmonic_linewidth_percent_of_frequency": 3.9, "cubic_forces_at_classical_thermal_displacements_percent_of_harmonic": 28, "four_phonon_percent_of_heat_carrying_phonons_scattering": 16, "tunnelling_percent_of_conductivity": 15}, "ground_state": {"method": "r²SCAN+rVV10", "program": "dft", "energy_above_hull_meV_per_atom": 0, "magnetic_order": "none"}, "notes_on_the_results": {"notes": ["The conductivity would be 19% higher without four-phonon scattering, and 1% lower in the relaxation-time approximation.", "Our own correction for the longest sound waves, which phono3py's mesh samples poorly, gives 9% of the conductivity.", "The grains' walls are taken to scatter every phonon. The conductivity in grains includes 0.15 W/(m K) of tunnelling, which was calculated again with the walls' scattering added to the modes' widths. The values by axis within one grain include tunnelling.", "Tunnelling isn't calculated again for the mean values without four-phonon scattering and with one isotope of each element, but is held at 0.15 W/(m K).", "By the fitted force constants, the lowest optical mode at Γ is 52 cm⁻¹, moving the atoms mostly along c, with 63% of its kinetic energy on Ba, 18% on Sb (17% on Sb2) and 16% on Zn; and the lowest mode of the waves that double the cell, at the zone-boundary point q = (1, 0, 0) ≡ (0, 1, 0), is 25 cm⁻¹, moving the atoms mostly along c, with 61% of its kinetic energy on Sb (37% on Sb2 and 25% on Sb1), 22% on Zn and 11% on Ca. Under 40 cm⁻¹ the fit can be off by tens of cm⁻¹, and can hide a weak instability. A mode can be low because its atoms are heavy, so these shares needn't show which atom is held most loosely.", "A separate calculation of its harmonic spectrum, by frozen waves, found no imaginary mode at its own wavevectors.", "The remaining notes are on the crystal's structure and ground state.", "In r²SCAN+rVV10, a gap as narrow as this crystal's is often half the real one, or less."]}, "run_times": {"this_property": ["Drawing of randomly displaced supercells: 1 s on 4 vCPUs (AMD EPYC).", "r²SCAN+rVV10 single point, 146 runs: from 10 s (30 atoms, 18 k-points) to 78 s (50 atoms, 40 k-points) on 16 vCPUs (AMD EPYC), summing to 64 min.", "r²SCAN DFPT permittivity and Born charges with their ground state (10 atoms, 120 k-points, further k-points of its own for the field's response): 79 s on 16 vCPUs (AMD EPYC).", "phono3py and FourPhonon, phonon Boltzmann transport with three-phonon scattering and randomly sampled four-phonon processes, after a fit of force constants to given forces (10 atoms, 810 three-phonon q-points): 3.0 min on 16 vCPUs (AMD EPYC).", "Together these used 18 vCPU-hours."]}}